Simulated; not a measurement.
{"material": "I4/mcm CuAl₂(110) on F-43m CdS(110)", "family": "metals on semiconductors and insulators", "design": {"substrate": "CdS F-43m", "film": "CuAl2", "fit": 1}, "method": "One abrupt interface between two stoichiometric slabs in vacuum, at 0 K, with the film strained to the substrate. Indices are on the axes of each space group's standard setting. Each crystal was relaxed beforehand in r²SCAN+rVV10 in VASP. The learned potential PET-MAD ranked its faces and endings, and with D3 chose the arrangement, and but for magnetic metals and some other magnets set the film's thinning and inner displacements and each slab's far face, which DFT holds as they are. r²SCAN+rVV10 in our DFT code (PAW, 480 eV, dipole correction) relaxed up to 6 Å on each side of the interface, and the same atoms of each slab alone, for up to three pairs of endings. The values are those of the pair with the highest work of separation less the cost of its two cuts, which is the potential's less what the bare slabs gain in DFT. Band edges are those of the unstrained bulk crystals in HSE06, plus any spin–orbit shift from r²SCAN in VASP, lined up by the atoms' potentials in each slab's middle, and followed to the interface along any field there.", "check_against_measurements": {"summary": "The barriers were compared with published measurements on 249 pairs, whatever face was measured and with a pair's two barriers related by its measured gap, and were 0.45 eV off for electrons and 0.53 for holes (root mean square), with the largest misses on wide gaps. Their differences between two substrates under one metal beat predicting none, though for electrons only narrowly without the gaps of over 5 eV, but those between two metals on one substrate didn't: they were 0.44 eV off against 0.38, though 70% of those measured at 0.2 eV or more had the right sign. The works were compared with those of 62 pairs, mostly from liquid drops on ceramics or glass and then raised by 28% (the median by which the solid metals' calculated surface energies exceed their liquids' measured surface tensions), and were 0.76 J/m² too high on average, most of all on nitrides, SiC and diamond, and their differences were worse than predicting none (1.04 against 0.54 J/m²). The dipole is unchecked. Where two metals' barriers were calculated to differ by 0.65 eV or more, the measured difference was typically a third of that, so a ranking of metals is the calculation's, and may not hold in real contacts. The 25 electron barriers that were calculated at 0.6 eV or less, with 1.5 eV or more for holes, were 0.5 eV too low on average. About a fifth of the library was added after this comparison: most of its magnets, ordered alloys and semimetals, every crystal of over 24 atoms, and those with Pr, Nd or a noble gas. Eleven electron barriers with those metals, seven of them Cr's, were then 0.77 eV off, or 0.43 without Cr on BN, which was 2.2 eV too low. Three more were stopped unfinished.", "properties": {"electron barrier": {"bar": "missed, with an error in a change of substrate of 0.63 eV, against a bar of 0.40 and 1.31 for predicting no change", "least_change_taken_as_resolved": "0.65 eV"}, "hole barrier": {"bar": "missed, with an error in a change of substrate of 0.80 eV, against a bar of 0.40 and 1.71 for predicting no change", "least_change_taken_as_resolved": "0.8 eV"}}, "failed": {"a barrier's change between two metals on one substrate": "an error of 0.44 eV, against a bar of 0.40 and 0.38 for predicting no change", "work of separation": "an error in a change of 1.04 J/m², against a bar of 0.45 and 0.54 for predicting no change"}}, "known_limit": "Against measurements of liquid metals on crystals with a gap, this method's works of separation did worse than predicting no change. They are those of ideal, clean faces, and can be many times the measured ones, above all on diamond, SiC and nitrides. Our DFT code often warns that a k-mesh, which is shifted off Γ, lacks the crystal's symmetry. For 107 bulk crystals with that warning, the HSE06 gaps were within 0.1 eV of VASP's. Its effect on the slabs is untested.", "warnings": ["Nothing tests how far the two crystals would react in time, or whether this interface could be grown. Other faces, endings or oxygen contents can give very different values."], "substrate": {"formula": "CdS", "space_group": "F-43m", "lattice_lengths_A": [5.862, 5.862, 5.862], "face": "(110)", "cells_in_the_ending": 1, "outer_planes_before_relaxing": "CdS, CdS at 2.1 Å", "on_the_relaxed_bare_face": "each element's outermost atom lies at a depth of 0.0 Å for S and 0.7 Å for Cd", "hse06_gap_eV": 2.11, "r2scan_rvv10_gap_without_spin_orbit_coupling_eV": 1.5, "spin_orbit_coupling_included": true, "bare_ionisation_energy_eV": 6.69, "bare_electron_affinity_eV": 4.58}, "film": {"formula": "CuAl2", "space_group": "I4/mcm", "lattice_lengths_A": [5.99, 5.99, 4.791], "face": "(110)", "cells_in_the_ending": 1, "outer_planes_before_relaxing": "Al, Cu₂ at 0.8 Å, Al at 1.5 Å, Al₂ at 2.9 Å", "on_the_relaxed_bare_face": "each element's outermost atom lies at a depth of 0.0 Å for Al and 0.6 Å for Cu", "note": "The lattice lengths are the unstrained crystal's, and the bare levels the strained film's.", "bare_work_function_eV": 4.38}, "fit": "5 cells of CuAl₂(110) on 4 of CdS(110), with [1-10] along [1-10], in 97.2 Å² and 178 atoms; the film is strained by −2.1% and −2.1% in the plane and +1.7% along its normal", "values": {"electron_barrier_eV": 0.42, "hole_barrier_eV": 1.69, "work_of_separation_J_per_m2": 1.14, "shortest_distance_across_A": 2.27, "interface_dipole_eV": -0.63}, "standard_errors": {}, "definitions": {"electron_barrier_eV": "The substrate's conduction edge less the Fermi level.", "hole_barrier_eV": "The Fermi level less the substrate's valence edge.", "work_of_separation_J_per_m2": "The energy to part the interface into two relaxed slabs, with the film still strained.", "shortest_distance_across_A": "The shortest distance between an atom of the substrate and one of the film.", "interface_dipole_eV": "How far joining raises the film's levels against the substrate's, from where a common vacuum level puts them."}, "search": ["the learned potential PET-MAD, with D3's dispersion, relaxed 32 placings of 2 pairs of endings, and has a work of separation of 1.27 J/m² for this one", "CdS ends, before relaxing and in one cell of its face, in CdS, CdS at 2.1 Å", "CuAl₂ ends, before relaxing and in one cell of its face, in Al, Cu₂ at 0.8 Å, Al at 1.5 Å, Al₂ at 2.9 Å"], "other_endings": ["in the same DFT with CuAl₂ ending in Al₂, Al at 1.3 Å, Cu₂ at 2.1 Å, Al at 2.9 Å, which ranks 0.20 J/m² behind: electron barrier −0.12 eV, hole barrier 2.23 eV, dipole +0.01 eV and work of separation 0.96 J/m², with a bare work function of 4.48 eV for CuAl₂ and Al–S nearest across (its joined cell's furthest atom, of Cd, moved 1.57 Å; less sure, for charge in r²SCAN's own bands, a negative barrier, a rearranged joined cell and the start of a reaction or of mixing)"], "bonding": "shortest distance across 2.27 Å (Al–S, the film's atom first); contacts within 1.17 times their covalent radii and 0.7 Å of both atoms' shortest: Al–S 4.1 per nm² at 2.27–2.37 Å, Cu–Cd 6.2 per nm² at 2.63–3.12 Å, Al–Cd 4.1 per nm² at 2.94–2.99 Å", "structure": {"cell_A": [[-8.29, 0.0, 0.0], [-4.145, -11.724, 0.0], [0.0, 0.0, 48.0]], "symbols": "Cd S Cd S Cd S Cd S Cd S Cd S Cd S Cd S Cd S Cd S Cd S Cd S Cd S Cd S Cd S Cd S Cd S Cd S Cd S Cd S Cd S Cd S Cd S Cd S Cd S Cd S Cd S Cd S Cd S Cd S Cd S Cd S Cd S Cd S Cd S Cd S Cd S Cd S Cd S Cd S Cd S Cd S Cd S Cd S Al Al Al Cu Cu Al Al Al Al Cu Cu Al Al Al Al Cu Cu Al Al Al Al Cu Cu Al Al Al Al Cu Cu Al Al Al Al Cu Cu Al Al Al Al Cu Cu Al Al Al Al Cu Cu Al Al Al Al Cu Cu Al Al Al Al Cu Cu Al Al Al Al Cu Cu Al Al Al Al Cu Cu Al Al Al Al Cu Cu Al Al Al Al Cu Cu Al Al Al Al Cu Cu Al", "substrate_atoms": 88, "positions_from_the_learned_potential_A": [[-8.28, -5.42, 7.52], [-6.21, -4.27, 6.87], [-6.21, -2.9, 8.96], [-8.28, -1.44, 9.13], [-8.29, -5.81, 11.2], [-6.21, -4.35, 11.1], [-6.22, -2.93, 13.21], [-8.29, -1.47, 13.21], [-8.29, -5.86, 15.28], [-6.22, -4.4, 15.28], [-6.22, -2.93, 17.35], [-8.29, -1.47, 17.35], [-8.29, -5.86, 19.43], [-6.22, -4.4, 19.43], [-6.22, -2.93, 21.5], [-8.29, -1.47, 21.5], [-8.29, -5.83, 23.55], [-6.22, -4.35, 23.58], [-6.22, -2.76, 25.56], [-8.38, -1.46, 25.75], [-8.09, -6.19, 27.79], [-6.22, -4.43, 27.47], [-4.14, -5.42, 7.52], [-2.06, -4.27, 6.87], [-2.07, -2.9, 8.96], [-4.14, -1.44, 9.13], [-4.14, -5.81, 11.2], [-2.07, -4.35, 11.1], [-2.07, -2.93, 13.21], [-4.15, -1.47, 13.21], [-4.15, -5.86, 15.28], [-2.07, -4.4, 15.28], [-2.07, -2.93, 17.35], [-4.15, -1.47, 17.35], [-4.15, -5.86, 19.43], [-2.07, -4.4, 19.43], [-2.07, -2.93, 21.5], [-4.15, -1.47, 21.5], [-4.15, -5.83, 23.55], [-2.08, -4.39, 23.56], [-2.07, -3.02, 25.69], [-4.06, -1.46, 25.75], [-4.36, -6.21, 27.8], [-2.09, -4.89, 27.45], [-8.28, -11.28, 7.52], [-6.21, -10.13, 6.87], [-6.21, -8.76, 8.96], [-8.28, -7.31, 9.13], [-8.29, -11.68, 11.2], [-6.21, -10.21, 11.1], [-6.22, -8.79, 13.21], [-8.29, -7.33, 13.21], [-4.15, 0.0, 15.28], [-6.22, -10.26, 15.28], [-6.22, -8.79, 17.35], [-8.29, -7.33, 17.35], [-4.15, 0.0, 19.43], [-6.22, -10.26, 19.43], [-6.22, -8.79, 21.5], [-8.29, -7.33, 21.5], [-4.17, -0.06, 23.6], [-6.22, -10.37, 23.46], [-6.22, -8.81, 25.38], [-8.27, -7.37, 25.56], [-3.96, -0.09, 27.9], [-6.22, -9.93, 27.62], [-4.14, -11.28, 7.52], [-10.36, -10.13, 6.87], [-10.36, -8.76, 8.96], [-4.14, -7.31, 9.13], [-4.14, -11.68, 11.2], [-10.36, -10.21, 11.1], [-10.36, -8.79, 13.21], [-4.15, -7.33, 13.21], [0.0, 0.0, 15.28], [-10.36, -10.26, 15.28], [-10.36, -8.79, 17.35], [-4.15, -7.33, 17.35], [0.0, 0.0, 19.43], [-10.36, -10.26, 19.43], [-10.36, -8.79, 21.5], [-4.15, -7.33, 21.5], [-8.27, -0.06, 23.6], [-10.37, -10.3, 23.55], [-10.36, -8.75, 25.57], [-4.17, -7.37, 25.56], [-0.2, -0.09, 27.9], [-10.37, -10.55, 27.4], [-7.58, -3.46, 41.13], [-4.86, -3.46, 41.13], [-6.22, -5.8, 39.92], [-8.29, -2.28, 38.96], [-8.3, -4.63, 38.96], [-6.22, -3.46, 38.22], [-7.54, -5.8, 36.83], [-4.89, -5.8, 36.83], [-6.22, -3.45, 35.51], [-8.3, -4.62, 34.71], [-8.29, -2.28, 34.69], [-6.22, -5.8, 33.87], [-7.55, -3.44, 32.56], [-4.88, -3.44, 32.56], [-6.22, -5.81, 31.16], [-4.17, -4.63, 30.49], [-4.19, -6.98, 30.29], [-6.22, -3.5, 29.56], [-3.44, -1.11, 41.13], [-0.72, -1.11, 41.13], [-2.08, -3.45, 39.92], [-8.29, -11.66, 38.96], [-4.15, -2.28, 38.96], [-2.08, -1.11, 38.22], [-3.4, -3.45, 36.83], [-9.04, -3.45, 36.83], [-2.07, -1.1, 35.51], [-4.15, -2.28, 34.69], [-8.3, -11.66, 34.72], [-2.07, -3.45, 33.84], [-3.41, -1.12, 32.56], [-0.73, -1.12, 32.56], [-2.07, -3.46, 31.15], [-8.27, -2.28, 30.34], [-8.27, -4.63, 30.49], [-2.07, -1.06, 29.91], [-11.73, -10.49, 41.13], [-9.01, -10.49, 41.13], [-6.22, -1.11, 39.92], [-4.15, -9.32, 38.96], [-4.15, -11.66, 38.96], [-10.37, -10.49, 38.22], [-7.54, -1.11, 36.83], [-4.89, -1.11, 36.83], [-10.36, -10.48, 35.51], [-4.14, -11.66, 34.72], [-4.14, -9.3, 34.71], [-6.22, -1.11, 33.83], [-11.69, -10.49, 32.6], [-9.02, -10.49, 32.6], [-6.22, -1.14, 31.08], [-8.31, -11.64, 30.51], [-4.16, -2.28, 30.34], [-10.36, -10.42, 29.66], [-7.58, -8.14, 41.13], [-4.86, -8.15, 41.13], [-6.22, -10.49, 39.92], [-8.29, -6.97, 38.96], [-8.3, -9.32, 38.96], [-6.22, -8.15, 38.22], [-7.54, -10.49, 36.83], [-4.89, -10.49, 36.83], [-6.22, -8.14, 35.51], [-8.3, -9.31, 34.71], [-8.3, -6.97, 34.69], [-6.22, -10.48, 33.93], [-7.55, -8.11, 32.55], [-4.87, -8.11, 32.55], [-6.22, -10.4, 31.27], [-4.14, -9.3, 30.5], [-4.13, -11.64, 30.51], [-6.22, -8.34, 29.38], [-3.44, -5.8, 41.13], [-9.01, -5.8, 41.13], [-10.37, -8.14, 39.92], [-4.15, -4.63, 38.96], [-4.15, -6.97, 38.96], [-2.08, -5.8, 38.22], [-3.4, -8.14, 36.83], [-9.04, -8.14, 36.83], [-2.07, -5.79, 35.51], [-4.14, -6.97, 34.69], [-4.14, -4.62, 34.71], [-10.36, -8.13, 33.81], [-3.41, -5.81, 32.53], [-9.02, -5.81, 32.53], [-10.36, -8.07, 31.06], [-8.25, -6.98, 30.29], [-8.29, -9.3, 30.5], [-2.07, -5.67, 29.61]], "relaxed_positions_A": [[-8.28, -5.42, 7.52], [-6.21, -4.27, 6.87], [-6.21, -2.9, 8.96], [-8.28, -1.44, 9.13], [-8.29, -5.81, 11.2], [-6.21, -4.35, 11.1], [-6.22, -2.93, 13.21], [-8.29, -1.47, 13.21], [-8.29, -5.86, 15.28], [-6.22, -4.4, 15.28], [-6.22, -2.93, 17.35], [-8.29, -1.47, 17.35], [-8.29, -5.86, 19.43], [-6.22, -4.4, 19.43], [-6.22, -2.93, 21.5], [-8.29, -1.47, 21.5], [-8.29, -5.82, 23.55], [-6.22, -4.36, 23.57], [-6.22, -2.75, 25.54], [-8.38, -1.46, 25.72], [-8.07, -6.2, 27.8], [-6.23, -4.4, 27.46], [-4.14, -5.42, 7.52], [-2.06, -4.27, 6.87], [-2.07, -2.9, 8.96], [-4.14, -1.44, 9.13], [-4.14, -5.81, 11.2], [-2.07, -4.35, 11.1], [-2.07, -2.93, 13.21], [-4.15, -1.47, 13.21], [-4.15, -5.86, 15.28], [-2.07, -4.4, 15.28], [-2.07, -2.93, 17.35], [-4.15, -1.47, 17.35], [-4.15, -5.86, 19.43], [-2.07, -4.4, 19.43], [-2.07, -2.93, 21.5], [-4.15, -1.47, 21.5], [-4.15, -5.83, 23.55], [-2.07, -4.39, 23.56], [-2.07, -3.04, 25.71], [-4.05, -1.46, 25.71], [-4.38, -6.19, 27.8], [-2.08, -4.91, 27.44], [-8.28, -11.28, 7.52], [-6.21, -10.13, 6.87], [-6.21, -8.76, 8.96], [-8.28, -7.31, 9.13], [-8.29, -11.68, 11.2], [-6.21, -10.21, 11.1], [-6.22, -8.79, 13.21], [-8.29, -7.33, 13.21], [-4.15, 0.0, 15.28], [-6.22, -10.26, 15.28], [-6.22, -8.79, 17.35], [-8.29, -7.33, 17.35], [-4.15, 0.0, 19.43], [-6.22, -10.26, 19.43], [-6.22, -8.79, 21.5], [-8.29, -7.33, 21.5], [-4.17, -0.04, 23.6], [-6.22, -10.37, 23.45], [-6.22, -8.81, 25.37], [-8.26, -7.37, 25.55], [-3.95, -0.11, 27.87], [-6.23, -9.94, 27.61], [-4.14, -11.28, 7.52], [-10.36, -10.13, 6.87], [-10.36, -8.76, 8.96], [-4.14, -7.31, 9.13], [-4.14, -11.68, 11.2], [-10.36, -10.21, 11.1], [-10.36, -8.79, 13.21], [-4.15, -7.33, 13.21], [0.0, 0.0, 15.28], [-10.36, -10.26, 15.28], [-10.36, -8.79, 17.35], [-4.15, -7.33, 17.35], [0.0, 0.0, 19.43], [-10.36, -10.26, 19.43], [-10.36, -8.79, 21.5], [-4.15, -7.33, 21.5], [-8.27, -0.05, 23.6], [-10.37, -10.29, 23.56], [-10.36, -8.75, 25.6], [-4.17, -7.37, 25.56], [-0.2, -0.08, 27.87], [-10.36, -10.55, 27.42], [-7.58, -3.45, 41.2], [-4.86, -3.46, 41.2], [-6.22, -5.8, 39.99], [-8.29, -2.28, 39.02], [-8.3, -4.63, 39.03], [-6.22, -3.46, 38.29], [-7.54, -5.8, 36.9], [-4.89, -5.8, 36.9], [-6.22, -3.45, 35.58], [-8.29, -4.62, 34.75], [-8.29, -2.28, 34.74], [-6.22, -5.79, 33.92], [-7.56, -3.46, 32.59], [-4.88, -3.45, 32.59], [-6.22, -5.84, 31.2], [-4.17, -4.64, 30.5], [-4.19, -6.99, 30.3], [-6.22, -3.54, 29.58], [-3.44, -1.11, 41.2], [-0.72, -1.11, 41.2], [-2.08, -3.45, 39.99], [-8.29, -11.66, 39.02], [-4.15, -2.28, 39.03], [-2.08, -1.11, 38.29], [-3.4, -3.45, 36.9], [-9.03, -3.45, 36.9], [-2.07, -1.1, 35.58], [-4.15, -2.28, 34.73], [-8.29, -11.66, 34.75], [-2.07, -3.44, 33.89], [-3.4, -1.12, 32.59], [-0.74, -1.11, 32.59], [-2.08, -3.47, 31.2], [-8.26, -2.29, 30.39], [-8.26, -4.64, 30.5], [-2.07, -1.1, 29.9], [-11.73, -10.49, 41.2], [-9.01, -10.49, 41.2], [-6.22, -1.11, 39.99], [-4.15, -9.31, 39.02], [-4.15, -11.66, 39.03], [-10.37, -10.49, 38.29], [-7.54, -1.11, 36.9], [-4.89, -1.11, 36.9], [-10.36, -10.48, 35.58], [-4.14, -11.66, 34.75], [-4.14, -9.31, 34.76], [-6.22, -1.1, 33.9], [-11.7, -10.5, 32.62], [-9.02, -10.49, 32.62], [-6.22, -1.14, 31.13], [-8.31, -11.66, 30.51], [-4.17, -2.29, 30.37], [-10.36, -10.42, 29.69], [-7.58, -8.14, 41.2], [-4.86, -8.15, 41.2], [-6.22, -10.49, 39.99], [-8.29, -6.97, 39.02], [-8.3, -9.32, 39.03], [-6.22, -8.15, 38.29], [-7.54, -10.49, 36.9], [-4.89, -10.49, 36.9], [-6.22, -8.14, 35.58], [-8.3, -9.31, 34.75], [-8.3, -6.97, 34.73], [-6.22, -10.48, 33.95], [-7.55, -8.12, 32.57], [-4.89, -8.11, 32.57], [-6.22, -10.44, 31.28], [-4.14, -9.31, 30.53], [-4.13, -11.66, 30.5], [-6.22, -8.36, 29.38], [-3.44, -5.8, 41.2], [-9.01, -5.8, 41.2], [-10.37, -8.14, 39.99], [-4.15, -4.62, 39.02], [-4.15, -6.97, 39.03], [-2.08, -5.8, 38.29], [-3.4, -8.14, 36.9], [-9.03, -8.14, 36.9], [-2.07, -5.79, 35.58], [-4.14, -6.97, 34.73], [-4.14, -4.62, 34.75], [-10.36, -8.13, 33.87], [-3.41, -5.82, 32.56], [-9.02, -5.81, 32.56], [-10.37, -8.07, 31.1], [-8.25, -6.99, 30.3], [-8.29, -9.31, 30.52], [-2.07, -5.66, 29.62]], "largest_force_eV_per_A": 0.017}, "run_times": ["structure search with the learned potential PET-MAD and D3 (178 atoms): 401 s on 16 vCPUs (AMD EPYC).", "r²SCAN+rVV10 potentials and edges of a bulk crystal in our DFT code (2 atoms): 13 s on 16 vCPUs (Intel Xeon).", "HSE06 band edges of a bulk crystal in our DFT code (2 atoms): 7 s on 16 vCPUs (Intel Xeon).", "r²SCAN+rVV10 relaxation of a slab in our DFT code, 5 runs (88 to 178 atoms): 51 to 527 s each on 16 vCPUs (AMD EPYC, Intel Xeon).", "r²SCAN+rVV10 single point of a slab in our DFT code, 2 runs (178 atoms): 223 to 291 s each on 60 vCPUs (Intel Xeon).", "r²SCAN+rVV10 single point of a slab in our DFT code, 3 runs (88 to 90 atoms): 66 to 172 s each on 16 vCPUs (AMD EPYC, Intel Xeon)."]}